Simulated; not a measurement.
{"formula": "TcCl4F", "space_group": "P-1", "property": "magnetic ground state among collinear orders", "method": {"name": "r²SCAN+rVV10", "program": "dft", "known_error": "On oxides and halides that come out as metals without a U in our tests, it told rightly whether a magnet has a net moment or is an antiferromagnet in 25 of 44, and gave moments to 32 of 38 that have no magnetic order. Its competing phases and elements may have used any of our builds. Put on one zero, their energies agreed within 0.13 meV per atom in nine of ten, but about one magnetic run in fifty ended in another state."}, "notes": ["The moments are spins alone, and a site's is that within a sphere whose radius is about 0.4 of its atom's shortest bond. That holds only a third to three quarters of a 4d or 5d ion's spin.", "A label such as Tc1 counts that element's sites, in the structure's order.", "The crystal's molecules are separate and have unpaired electrons, so the run could miss a gap that needs those to stay on their own molecules, or the molecules to distort or pair up.", "Without a U, r²SCAN+rVV10 can turn an insulating oxide or halide with moments into a metal.", "r²SCAN+rVV10 can give a metal moments that are too large, or that the real one lacks, and can choose the wrong order."], "caution": "Some of these results are doubtful; see the notes after them.", "values": {"magnetic_order": "antiferromagnetic", "kind_of_order_is_decided_in_this_method": true, "net_moment_μB_per_formula_unit": 0.0, "site_moments_μB": {"Tc1": [1.26, -1.26], "Tc2": [1.28, -1.28], "Cl2": [0.04, -0.04], "Cl3": [0.03, -0.03], "Cl6": [0.05, -0.05], "F2": [0.06, -0.06]}, "list_of_orders": [{"order": "the ground state's order (spins opposed in half of the Tc1–Tc2 pairs at 4.09 Å, all of the Tc1–Tc1 pairs at 5.76 Å, none at 5.81 Å and none of the Tc1–Tc2 pairs at 5.87 Å)", "energy_meV_per_magnetic_atom": -0.2}, {"order": "parallel spins", "energy_meV_per_magnetic_atom": 0}, {"order": "spins opposed in all of the Tc1–Tc2 pairs at 4.09 Å, none of the Tc1–Tc1 pairs at 5.76 Å, none at 5.81 Å and none of the Tc1–Tc2 pairs at 5.87 Å", "energy_meV_per_magnetic_atom": 14.3}]}, "structure": {"cell": {"a": 8.493, "b": 8.679, "c": 9.492, "alpha": 76.26, "beta": 59.03, "gamma": 70.23}, "sites": [["Tc", "2i", 0.0354, 0.2932, 0.2738], ["Tc", "2i", 0.244, 0.2294, 0.7896], ["Cl", "2i", 0.039, 0.8235, 0.1174], ["Cl", "2i", 0.0785, 0.6688, 0.4652], ["Cl", "2i", 0.1842, 0.0312, 0.2961], ["Cl", "2i", 0.2258, 0.7599, 0.6919], ["Cl", "2i", 0.2946, 0.3888, 0.1743], ["Cl", "2i", 0.3483, 0.1922, 0.5292], ["Cl", "2i", 0.3834, 0.9763, 0.8506], ["Cl", "2i", 0.4787, 0.3398, 0.7331], ["F", "2i", 0.1002, 0.4668, 0.7593], ["F", "2i", 0.1291, 0.2869, 0.0268]], "relaxed_in": "r²SCAN+rVV10", "starting_structure": "a guess, made by putting other elements into another crystal's structure, and relaxing or resizing it with learned potentials"}, "ground_state": {"method": "r²SCAN+rVV10", "program": "dft", "energy_above_hull_meV_per_atom": 10}, "notes_on_the_results": {"notes": ["By their coarse meshes of k-points, the list's energies can be several meV off.", "Some of its opposed spins lie within one molecule or ion, so they may only be paired there, with no long-range order.", "The crystal's relaxation moved far from the starting structure.", "Spins are opposed in half of the Tc1–Tc2 pairs at 4.09 Å and in all of the Tc1–Tc1 pairs at 5.76 Å. The spins form (010) layers 3.9 to 4.3 Å apart, two up and two down. The pairs that F bridges at over 140° are Tc–F–Tc at 4.09 Å (168 to 178°), half opposed.", "This is the lowest state found from 45 collinear starts. The list's distances and energies, per Tc, are from rougher runs with fewer k-points, on one structure close to the final one. With the two compared states relaxed and with the full k-points, this state lies 5.1 meV per Tc below parallel spins. The list leaves out further states, from +56 up."]}}